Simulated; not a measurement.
{"series": "Adsorption of the hydrides of group 16 on bare monoclinic HfO₂(-111)", "what_changes": "the element", "about": "These values are gathered from the members' own records, and the series may have further members that aren't given here. A pair of members is compared in the methods that have both. The methods disagree on it if two put it in opposite orders, each by more than any stated margin, and it's otherwise too close to tell if one is within that margin. Signs are counted likewise. A percentage is null where the mean size is within the margin. Agreement between methods doesn't show that they're right.", "quantities": [{"quantity": "adsorption energy, in eV", "methods_and_checks": ["Plane-wave PAW DFT, with one adsorbate in a periodic slab's cell. A learned potential proposed the poses, r²SCAN+rVV10 relaxed the best, and the other functionals took its lowest structure, which they relaxed again on metals and left as it was elsewhere, so another form may be lower in them. Each value is for the lowest structure found in which the adsorbate stays whole, counted from the clean slab and the free adsorbate, and is negative for binding. A member that reacted in every start, or in effect in its lowest structure, is missing. Reactions weren't searched for and no barrier was calculated, so a member with no remark on a lower product may be only metastable too. Members can also differ in their cell, as each one's coverage shows, and unlike surfaces in their slab's thickness and in how fully they're ended."], "members": [{"member": "H2O", "note": "0.8 per nm²; O bonded to the surface's Hf at 2.22 Å, hydrogen-bonded; the search also met a lower product of a reaction, at -1.67 eV in r²SCAN+rVV10", "r²SCAN+rVV10": -1.45, "rev-vdW-DF2": -1.27, "RPBE-D3": -1.08, "HSE06-D3": -1.35, "ωB97M-V": -1.4}, {"member": "H2S", "note": "0.8 per nm²; S bonded to the surface's Hf at 2.80 Å, hydrogen-bonded; the search also met a lower product of a reaction, at -1.61 eV in r²SCAN+rVV10; its class is unchecked against measurements", "r²SCAN+rVV10": -0.9, "rev-vdW-DF2": -0.8, "RPBE-D3": -0.73, "HSE06-D3": -0.94, "ωB97M-V": -0.85}, {"member": "H2Se", "note": "0.8 per nm²; Se bonded to the surface's Hf at 3.08 Å; the search also met a lower product of a reaction, at -1.97 eV in r²SCAN+rVV10; its class is unchecked against measurements", "r²SCAN+rVV10": -0.7, "rev-vdW-DF2": -0.59, "RPBE-D3": -0.53, "HSE06-D3": -0.76, "ωB97M-V": -0.67}], "agreement": {"margin": 0.05, "all methods": {"on_each_member's_sign": {"agree": 3, "disagree": 0}, "on_each_pair's_order": {"agree": 3, "disagree": 0}}, "rev-vdW-DF2 against r²SCAN+rVV10": {"on_each_member's_sign": {"agree": 3, "disagree": 0}, "on_each_pair's_order": {"agree": 3, "disagree": 0}, "mean_difference": 0.13, "mean_absolute_difference_as_percent_of_the_mean_size": 12.8, "mean_absolute_difference_in_changes_between_members_as_percent_of_their_mean_size": 10.7}, "RPBE-D3 against r²SCAN+rVV10": {"on_each_member's_sign": {"agree": 3, "disagree": 0}, "on_each_pair's_order": {"agree": 3, "disagree": 0}, "mean_difference": 0.237, "mean_absolute_difference_as_percent_of_the_mean_size": 23.3, "mean_absolute_difference_in_changes_between_members_as_percent_of_their_mean_size": 26.7}, "HSE06-D3 against r²SCAN+rVV10": {"on_each_member's_sign": {"agree": 3, "disagree": 0}, "on_each_pair's_order": {"agree": 3, "disagree": 0}, "mean_difference": 0.0, "mean_absolute_difference_as_percent_of_the_mean_size": 6.6, "mean_absolute_difference_in_changes_between_members_as_percent_of_their_mean_size": 21.3}, "ωB97M-V against r²SCAN+rVV10": {"on_each_member's_sign": {"agree": 3, "disagree": 0}, "on_each_pair's_order": {"agree": 3, "disagree": 0}, "mean_difference": 0.0433, "mean_absolute_difference_as_percent_of_the_mean_size": 4.3, "mean_absolute_difference_in_changes_between_members_as_percent_of_their_mean_size": 2.7}}}]}